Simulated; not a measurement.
{"material": "Pm-3m RuAl(110) on P-62m SrP(10-10)", "family": "metals on semiconductors and insulators", "design": {"substrate": "SrP", "film": "RuAl", "fit": 1}, "method": "One abrupt interface between two stoichiometric slabs in vacuum, at 0 K, with the film strained to the substrate. Indices are on the axes of each space group's standard setting. Each crystal was relaxed beforehand in r²SCAN+rVV10 in VASP. The learned potential PET-MAD ranked its faces and endings, and with D3 chose the arrangement, and but for magnetic metals and some other magnets set the film's thinning and inner displacements and each slab's far face, which DFT holds as they are. r²SCAN+rVV10 in our DFT code (PAW, 480 eV, dipole correction) relaxed up to 6 Å on each side of the interface, and the same atoms of each slab alone, for up to three pairs of endings. The values are those of the pair with the highest work of separation less the cost of its two cuts, which is the potential's less what the bare slabs gain in DFT. Band edges are those of the unstrained bulk crystals in HSE06, plus any spin–orbit shift from r²SCAN in VASP, lined up by the atoms' potentials in each slab's middle, and followed to the interface along any field there.", "check_against_measurements": {"summary": "The barriers were compared with published measurements on 249 pairs, whatever face was measured and with a pair's two barriers related by its measured gap, and were 0.45 eV off for electrons and 0.53 for holes (root mean square), with the largest misses on wide gaps. Their differences between two substrates under one metal beat predicting none, though for electrons only narrowly without the gaps of over 5 eV, but those between two metals on one substrate didn't: they were 0.44 eV off against 0.38, though 70% of those measured at 0.2 eV or more had the right sign. The works were compared with those of 62 pairs, mostly from liquid drops on ceramics or glass and then raised by 28% (the median by which the solid metals' calculated surface energies exceed their liquids' measured surface tensions), and were 0.76 J/m² too high on average, most of all on nitrides, SiC and diamond, and their differences were worse than predicting none (1.04 against 0.54 J/m²). The dipole is unchecked. Where two metals' barriers were calculated to differ by 0.65 eV or more, the measured difference was typically a third of that, so a ranking of metals is the calculation's, and may not hold in real contacts. The 25 electron barriers that were calculated at 0.6 eV or less, with 1.5 eV or more for holes, were 0.5 eV too low on average. About a fifth of the library was added after this comparison: most of its magnets, ordered alloys and semimetals, every crystal of over 24 atoms, and those with Pr, Nd or a noble gas. Eleven electron barriers with those metals, seven of them Cr's, were then 0.77 eV off, or 0.43 without Cr on BN, which was 2.2 eV too low. Three more were stopped unfinished.", "properties": {"electron barrier": {"bar": "missed, with an error in a change of substrate of 0.63 eV, against a bar of 0.40 and 1.31 for predicting no change", "least_change_taken_as_resolved": "0.65 eV"}, "hole barrier": {"bar": "missed, with an error in a change of substrate of 0.80 eV, against a bar of 0.40 and 1.71 for predicting no change", "least_change_taken_as_resolved": "0.8 eV"}}, "failed": {"a barrier's change between two metals on one substrate": "an error of 0.44 eV, against a bar of 0.40 and 0.38 for predicting no change", "work of separation": "an error in a change of 1.04 J/m², against a bar of 0.45 and 0.54 for predicting no change"}}, "known_limit": "Against measurements of liquid metals on crystals with a gap, this method's works of separation did worse than predicting no change. They are those of ideal, clean faces, and can be many times the measured ones, above all on diamond, SiC and nitrides.", "warnings": ["Nothing tests how far the two crystals would react in time, or whether this interface could be grown. Other faces, endings or oxygen contents can give very different values."], "caution": "Some of these results are doubtful; see the notes after them.", "substrate": {"formula": "SrP", "space_group": "P-62m", "lattice_lengths_A": [8.055, 8.055, 6.027], "face": "(10-10)", "cells_in_the_ending": 1, "outer_planes_before_relaxing": "SrP₂, Sr at 0.4 Å, Sr₂P₂ at 2.5 Å", "on_the_relaxed_bare_face": "each element's outermost atom lies at a depth of 0.0 Å for Sr and 0.2 Å for P", "hse06_gap_eV": 1.14, "r2scan_rvv10_gap_without_spin_orbit_coupling_eV": 0.73, "spin_orbit_coupling_included": true, "bare_ionisation_energy_eV": 3.23, "bare_electron_affinity_eV": 2.1}, "film": {"formula": "RuAl", "space_group": "Pm-3m", "lattice_lengths_A": [2.979, 2.979, 2.979], "face": "(110)", "cells_in_the_ending": 1, "outer_planes_before_relaxing": "RuAl, RuAl at 2.1 Å", "on_the_relaxed_bare_face": "each element's outermost atom lies at a depth of 0.0 Å for Ru and 0.0 Å for Al", "note": "The lattice lengths are the unstrained crystal's, and the bare levels the strained film's.", "bare_work_function_eV": 4.87}, "fit": "4 cells of RuAl(110) on 1 of SrP(10-10), with [001] along [0001], in 48.5 Å² and 96 atoms; the film is strained by +1.2% and −4.4% in the plane and +1.2% along its normal", "values": {"electron_barrier_eV": 0.44, "hole_barrier_eV": 0.69, "work_of_separation_J_per_m2": 2.42, "shortest_distance_across_A": 2.36, "interface_dipole_eV": 2.34}, "standard_errors": {}, "definitions": {"electron_barrier_eV": "The substrate's conduction edge less the Fermi level.", "hole_barrier_eV": "The Fermi level less the substrate's valence edge.", "work_of_separation_J_per_m2": "The energy to part the interface into two relaxed slabs, with the film still strained.", "shortest_distance_across_A": "The shortest distance between an atom of the substrate and one of the film.", "interface_dipole_eV": "How far joining raises the film's levels against the substrate's, from where a common vacuum level puts them."}, "search": ["the learned potential PET-MAD, with D3's dispersion, relaxed 32 placings, and has a work of separation of 2.47 J/m² for this one", "SrP ends, before relaxing and in one cell of its face, in SrP₂, Sr at 0.4 Å, Sr₂P₂ at 2.5 Å", "RuAl ends, before relaxing and in one cell of its face, in RuAl, RuAl at 2.1 Å"], "other_endings": [], "bonding": "shortest distance across 2.36 Å (Ru–P, the film's atom first); contacts within 1.17 times their covalent radii and 0.7 Å of both atoms' shortest: Ru–P 8.2 per nm² at 2.36 Å, Ru–Sr 4.1 per nm² at 2.89–3.08 Å, Al–Sr 8.2 per nm² at 3.17–3.28 Å", "structure": {"cell_A": [[6.027, 0.0, 0.0], [0.0, 8.055, 0.0], [0.0, 0.0, 51.84]], "symbols": "Sr P P Sr Sr Sr P P Sr P P Sr Sr P P Sr Sr Sr P P Sr P P Sr Sr P P Sr Sr Sr P P Sr P P Sr Sr P P Sr Sr Sr P P Sr P P Sr Ru Al Ru Al Ru Al Ru Al Ru Al Ru Al Ru Al Ru Al Ru Al Ru Al Ru Al Ru Al Ru Al Ru Al Ru Al Ru Al Ru Al Ru Al Ru Al Ru Al Ru Al Ru Al Ru Al Ru Al", "substrate_atoms": 48, "positions_from_the_learned_potential_A": [[3.01, 5.83, 6.61], [4.91, 8.03, 6.8], [1.12, 8.03, 6.8], [0.0, 2.64, 6.9], [6.02, 6.46, 9.08], [3.01, 1.12, 9.0], [4.15, 4.02, 8.93], [1.88, 4.03, 8.93], [0.0, 2.8, 11.15], [4.87, 0.0, 11.35], [1.15, 0.0, 11.35], [3.01, 5.48, 11.54], [3.01, 1.45, 13.48], [4.87, 4.03, 13.67], [1.15, 4.03, 13.67], [0.0, 6.83, 13.87], [0.0, 2.45, 16.0], [3.01, 5.15, 16.0], [4.14, 8.05, 16.0], [1.89, 8.05, 16.0], [0.0, 6.83, 18.12], [4.87, 4.03, 18.32], [1.15, 4.03, 18.32], [3.01, 1.45, 18.51], [3.01, 5.48, 20.46], [4.87, 8.05, 20.65], [1.15, 8.05, 20.65], [0.0, 2.8, 20.85], [0.0, 6.48, 22.97], [3.01, 1.12, 22.97], [4.14, 4.03, 22.97], [1.89, 4.03, 22.97], [0.0, 2.8, 25.1], [4.87, 0.0, 25.3], [1.15, 0.0, 25.3], [3.01, 5.48, 25.49], [3.01, 1.45, 27.43], [4.87, 4.03, 27.62], [1.15, 4.03, 27.62], [6.03, 6.8, 27.74], [0.0, 2.58, 30.09], [3.01, 5.18, 29.97], [4.16, 8.02, 29.77], [1.86, 8.02, 29.77], [0.0, 6.8, 31.91], [4.53, 4.07, 32.51], [1.5, 4.07, 32.5], [3.02, 1.34, 32.11], [3.02, 6.15, 45.23], [4.53, 0.11, 45.17], [3.02, 0.1, 43.09], [4.52, 6.15, 43.12], [3.02, 6.15, 40.99], [4.52, 0.11, 40.98], [3.02, 0.1, 38.86], [4.53, 6.15, 38.87], [3.02, 6.11, 36.74], [4.53, 0.1, 36.77], [3.02, 0.13, 34.67], [4.5, 6.16, 34.71], [3.02, 2.12, 45.23], [4.53, 4.13, 45.17], [3.02, 4.13, 43.09], [4.52, 2.12, 43.12], [3.02, 2.12, 40.99], [4.52, 4.13, 40.98], [3.02, 4.14, 38.87], [4.52, 2.12, 38.88], [3.02, 2.15, 36.74], [4.52, 4.13, 36.75], [3.02, 4.12, 34.33], [4.57, 2.11, 34.73], [0.01, 6.15, 45.23], [1.51, 0.11, 45.17], [0.0, 0.1, 43.09], [1.51, 6.15, 43.12], [0.0, 6.15, 40.99], [1.51, 0.11, 40.98], [0.0, 0.11, 38.86], [1.51, 6.15, 38.87], [0.0, 6.11, 36.73], [1.5, 0.1, 36.77], [0.0, 0.08, 34.62], [1.54, 6.16, 34.71], [0.01, 2.12, 45.23], [1.51, 4.13, 45.17], [0.0, 4.13, 43.09], [1.51, 2.12, 43.12], [0.0, 2.12, 40.99], [1.51, 4.13, 40.98], [0.0, 4.13, 38.87], [1.52, 2.12, 38.88], [0.01, 2.16, 36.76], [1.52, 4.13, 36.75], [0.0, 4.14, 34.34], [1.47, 2.11, 34.73]], "relaxed_positions_A": [[3.01, 5.83, 6.61], [4.91, 8.03, 6.8], [1.12, 8.03, 6.8], [0.0, 2.64, 6.9], [6.02, 6.46, 9.08], [3.01, 1.12, 9.0], [4.15, 4.02, 8.93], [1.88, 4.03, 8.93], [0.0, 2.8, 11.15], [4.87, 0.0, 11.35], [1.15, 0.0, 11.35], [3.01, 5.48, 11.54], [3.01, 1.45, 13.48], [4.87, 4.03, 13.67], [1.15, 4.03, 13.67], [0.0, 6.83, 13.87], [0.0, 2.45, 16.0], [3.01, 5.15, 16.0], [4.14, 8.05, 16.0], [1.89, 8.05, 16.0], [0.0, 6.83, 18.12], [4.87, 4.03, 18.32], [1.15, 4.03, 18.32], [3.01, 1.45, 18.51], [3.01, 5.48, 20.46], [4.87, 8.05, 20.65], [1.15, 8.05, 20.65], [0.0, 2.8, 20.85], [0.0, 6.48, 22.97], [3.01, 1.12, 22.97], [4.14, 4.03, 22.97], [1.89, 4.03, 22.97], [0.0, 2.8, 25.1], [4.87, 0.0, 25.3], [1.15, 0.0, 25.3], [3.01, 5.48, 25.49], [3.01, 1.45, 27.43], [4.87, 4.03, 27.62], [1.15, 4.03, 27.62], [6.03, 6.81, 27.75], [0.0, 2.54, 30.08], [3.01, 5.17, 29.95], [4.15, 8.01, 29.78], [1.88, 8.01, 29.78], [0.0, 6.78, 31.91], [4.54, 4.06, 32.49], [1.5, 4.06, 32.49], [3.01, 1.36, 32.11], [3.02, 6.16, 45.27], [4.53, 0.12, 45.21], [3.02, 0.12, 43.13], [4.52, 6.16, 43.17], [3.02, 6.16, 41.03], [4.52, 0.12, 41.02], [3.02, 0.11, 38.9], [4.54, 6.16, 38.91], [3.02, 6.13, 36.79], [4.54, 0.12, 36.82], [3.02, 0.13, 34.72], [4.51, 6.17, 34.75], [3.02, 2.13, 45.27], [4.53, 4.15, 45.21], [3.02, 4.14, 43.13], [4.52, 2.13, 43.17], [3.02, 2.13, 41.03], [4.52, 4.15, 41.02], [3.02, 4.15, 38.9], [4.51, 2.13, 38.92], [3.02, 2.16, 36.78], [4.51, 4.15, 36.76], [3.02, 4.14, 34.29], [4.56, 2.12, 34.78], [0.01, 6.16, 45.27], [1.51, 0.12, 45.21], [0.0, 0.12, 43.13], [1.51, 6.16, 43.17], [0.0, 6.16, 41.03], [1.51, 0.12, 41.02], [0.0, 0.13, 38.9], [1.5, 6.16, 38.91], [0.0, 6.11, 36.78], [1.49, 0.12, 36.82], [0.0, 0.1, 34.66], [1.52, 6.17, 34.75], [0.01, 2.13, 45.27], [1.51, 4.15, 45.21], [0.0, 4.14, 43.13], [1.51, 2.13, 43.17], [0.0, 2.13, 41.03], [1.51, 4.15, 41.02], [0.0, 4.14, 38.9], [1.52, 2.13, 38.92], [0.0, 2.18, 36.8], [1.52, 4.15, 36.76], [0.0, 4.14, 34.31], [1.48, 2.12, 34.78]], "largest_force_eV_per_A": 0.017}, "notes_on_the_results": {"warnings": ["Alone, the slab of SrP has states deep in its gap, as a face that isn't fully reconstructed does. Its bare levels, the dipole and the work may therefore be far from a real surface's, and so may the line-up where the crystals hardly bond."]}, "run_times": ["structure search with the learned potential PET-MAD and D3 (96 atoms): 141 s on 16 vCPUs (AMD EPYC).", "r²SCAN+rVV10 potentials and edges of a bulk crystal in our DFT code (12 atoms): 7 s on 16 vCPUs (AMD EPYC).", "HSE06 band edges of a bulk crystal in our DFT code (12 atoms): 15 s on 16 vCPUs (AMD EPYC).", "r²SCAN+rVV10 relaxation of a slab in our DFT code, 3 runs (48 to 96 atoms): 43 to 271 s each on 16 vCPUs (Intel Xeon).", "r²SCAN+rVV10 single point of a slab in our DFT code, 3 runs (48 to 96 atoms): 57 to 330 s each on 16 vCPUs (Intel Xeon)."]}